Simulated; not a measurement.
{"formula": "Rb6US6", "space_group": "R-3", "property": "effective masses", "method": {"name": "r²SCAN+rVV10 without spin–orbit coupling or phonons, as the bare bands' conductivity masses, averaged over each edge's carriers at 300 K", "program": "The DFT code and BoltzTraP2 26.3.1"}, "notes": ["A carrier's mass is the harmonic mean over directions.", "The distance to the next band is the least at one k-point, among the states within 0.1 eV of the edge.", "A density-of-states mass gives the effective density of states at 300 K, and can lie under the conductivity mass where a band isn't parabolic.", "Values are capped at 50 mₑ. A heavier mass is only rough, and the interpolation's noise can make it far too light.", "In reality an actinide's 5f bands are much changed by spin–orbit coupling and by correlation, which are left out, so the figures for any edge that is made of them are only a rough guide.", "Coordinates of k are in the reciprocal axes of the conventional cell.", "The remaining notes are on the crystal's structure and ground state.", "The gap in r²SCAN+rVV10 is typically 20 to 30% too narrow, by our tests.", "With spin–orbit coupling a gap in r²SCAN+rVV10 is usually too narrow, so it needn't be nearer the real one than the gap without."], "caution": "Some of these results are doubtful; see the notes after them.", "structure": {"cell": {"a": 13.049, "c": 7.916}, "sites": [["Rb", "18f", 0.055, 0.2696, 0.6181], ["U", "3a", 0, 0, 0], ["S", "18f", 0.031, 0.1774, 0.1853]], "relaxed_in": "r²SCAN+rVV10", "starting_structure": "a guess, made by putting other elements into another crystal's structure, and relaxing or resizing it with learned potentials"}, "values": {"electron_mass_mₑ": "over 50", "electron_masses_by_direction_mₑ": {"in the ab plane": "over 50", "along c": "over 50"}, "electron_density_of_states_mass_mₑ": 30, "effective_density_of_conduction_states_at_300_K_per_cm3": 4.1e+21, "conduction_bottom_at": "zone-boundary point k = (0, 1, 0.5)", "distance_to_the_next_conduction_band_eV": 0.34, "hole_mass_mₑ": 3.8, "hole_masses_by_direction_mₑ": {"in the ab plane": 3.4, "along c": 5.2}, "hole_density_of_states_mass_mₑ": 9.4, "effective_density_of_valence_states_at_300_K_per_cm3": 7.3e+20, "valence_top_at": "near k = (0.2, −0.04, 0.55)", "distance_to_the_next_valence_band_eV": 0.0}, "ground_state": {"method": "r²SCAN+rVV10", "program": "dft", "energy_above_hull_meV_per_atom": 0, "magnetic_order": "none"}, "notes_on_the_results": {"notes": ["The conduction band comes within 0.02 eV of its bottom at a point near k = (0.2, −0.04, 0.55) too.", "Electrons, whose edge lies at the zone-boundary point k = (0, 1, 0.5): 7200 mₑ in the ab plane and 850 along c, with a harmonic mean of 2100. Their band comes within 0.02 eV of that edge at a point near k = (0.2, −0.04, 0.55), where the gap counts as direct. Their density-of-states mass, with all bands and valleys, is 29.7 mₑ. At the edge's own wavevector, the next band lies 0.44 eV higher. Among the states within 0.1 eV of the edge, that vertical distance falls to about 0.34 eV.", "HSE06 puts a band edge in another valley, so the masses may differ from these.", "With spin–orbit coupling the conduction bottom is at Γ, so the electrons' masses may differ from these.", "The gap of these bands, 1.23 eV, is well under HSE06's with spin–orbit coupling, 2.14, so their edges may be other states than the real ones, or have other shapes.", "The remaining notes are on the crystal's structure and ground state.", "The crystal's relaxation moved far from the starting structure."], "on_the_method": {"known_error": "We have no test on bands as narrow as its electrons' and holes', whose masses depend strongly on the functional, and whose real carriers often hop as small polarons."}}, "run_times": {"this_property": ["r²SCAN+rVV10 single point with band energies, 5 runs (13 atoms, 3×3×3 k-mesh): from 10 s (bands at 32 k-points) to 55 s (bands at 320 k-points) on 16 vCPUs (Intel Xeon), summing to 1.9 min.", "r²SCAN+rVV10 single point with band energies (13 atoms, 3×3×3 k-mesh, bands at 1 k-point): 6 s on 4 vCPUs (Intel Xeon).", "BoltzTraP2, band interpolation and Boltzmann transport (13 atoms, 7 bands, 290 irreducible k-points): 7 s on 4 vCPUs (Intel Xeon).", "Together these used 30 vCPU-minutes."]}}